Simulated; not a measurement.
{"film": "amorphous In–Zn oxide (In:Zn = 5:1)", "defect": "an oxygen vacancy", "series": "Oxygen vacancies in amorphous In–Zn oxide (In:Zn = 5:1), from site to site", "method": "Plane-wave PAW DFT in our DFT code, at the one k-point (¼, ¼, ¼) and at the film's own fixed lattice. r²SCAN found the structures, with the middle of a smooth cutoff at 330 eV in the searches and then at 540 eV. HSE06, DD-PBE0 and HISS are single points at those structures, at 510 eV. DD-PBE0 has 1/ε∞ = 0.244 of exact exchange, by the film's calculated ε∞, and HISS is a double range-separated hybrid. An even number of electrons was relaxed without spin, and then tested for a lower magnetic state in r²SCAN, but in the hybrids only at saddles with a narrow gap. \"HSE06, relaxed\" is no single point, but has each structure converged again in HSE06. At each charge DFT relaxed starting structures about the site, and for a full shell that stayed there a learned potential proposed more. The lowest form at the site was taken, which needn't be the lowest in the cell. Where hops were searched, it then settled, step by step, into any lower minimum that it reaches with its electrons kept, either over less than 0.2 eV or, if that minimum is no hop away, by a way no higher than its lowest hop. Values are for the settled form unless they say otherwise. A vacancy lies at that O site of the perfect film which is left over when all O are matched to those by the least movement, so it can move while trapped electrons stay on some of the same metals. An ionised one often settles at another site, and its main level then includes that move. Annealing, which wasn't done, would let an ionised one find lower sites and the glass close up further about it, and so raise its levels. A hop moves an O or H by over 1.5 Å to another site, or changes what an H is bonded to. It keeps any trapped electrons at every minimum and saddle on its way, and in r²SCAN has a barrier back of at least 0.15 eV. Its barrier is r²SCAN's highest saddle over the start, with no zero-point energy or correction for images. Where it has several, those within 0.1 eV of that one were tested too, and some lower ones, as where its prefactor is large. Its rate adds the waiting time over any of them that lengthens the wait by a quarter or more in some method. An untested one may still be the slowest. A rate is along that one way, and counts no time in any minimum but the start. A hop's end may fall further. A single hop may be undone, so these aren't the activation energies of diffusion. Climbing-image nudged elastic bands (NEBs) ran towards the likeliest neighbouring minima. A saddle was sought at each hump, and any that converged was relaxed down both sides, until saddles, or NEBs with no hump, joined the two ends, or a few rounds had run. The lowest hops found are given, with each sort of end in turn. Rates are from harmonic transition-state theory with quantum modes and no thermal expansion, times Skodje and Truhlar's tunnelling factor for a parabolic barrier. A prefactor is one saddle's rate divided by exp(−barrier/kT), so it includes the zero-point energy, which the barrier leaves out. Every method's rate has r²SCAN's prefactor, in which any other mode within 15 cm⁻¹ of zero counts as 15. The modes are the whole cell's, at the lower cutoff. Structures and charges are r²SCAN's. In, Ga and Zn count as bonded to O within 2.65, 2.35 and 2.5 Å, and to H within 2.45, 2.2 and 2.25. A bond to O is broken or made if it passes that by 0.15 Å on both sides. Coordinates are in Å from the O, the vacant site, the H or the middle of two H.", "film's_making": "The film is modelled by 7 cubic, periodic and stoichiometric cells of 174 atoms, with no surface and no hydrogen of their own. A learned potential cooled each from a melt, at 30 K/ps from 1,900 to 700 K, at no pressure. Most compositions were cooled more slowly, but those like this one then tend to crystallise. 1 more of this film's cells was dropped for beginning to crystallise. r²SCAN relaxed the cells to zero pressure, though a cube keeps a shear stress of about 1 GPa, and aged them: it put a vacancy (neutral, and +2) or a proton at each O, or a hydride beside each metal atom, relaxed, undid that and relaxed again, and kept any form that was over 0.04 eV lower with no O–O or metal–metal bond. A wider search can still find lower ones. A sputtered or ALD film isn't made so, and its structure may differ.", "known_errors": "At 34 sites r²SCAN's search was repeated with twice the effort and another seed. Of their 50 lowest barriers, 37 stayed within 0.05 eV. The rest moved by a median of 24%, and three several-fold, mostly as the defect began in another form. At the full cutoff and with opposite finite differences, 12 hops' r²SCAN prefactors moved by 0.08 of a decade (root mean square; 20%), but the harmonic approximation itself wasn't tested. Converged again in cells eight times as large, in r²SCAN at the lower cutoff, 61 barriers moved by 0.10 eV (root mean square; 12% of their mean), and most where the defect rearranges the film widely. Nine more had saddles whose filled level lay over r²SCAN's conduction edge or within 0.3 eV of it, and at least four of those ionised. Even with their electrons kept at the defect, the nine fell by 25% on average (17% in HSE06 at those structures), and two by over 75%. At the same structures, 31 r²SCAN barriers differed in VASP by 0.05 eV (root mean square; 6%). Against the RPA at the same structures, 36 barriers of defects with H were on average 12% lower in r²SCAN, and 7 to 8% in HSE06 and DD-PBE0, while HISS's scattered by 12%. For 24 of bare vacancies, the root mean square difference was 5% in HSE06 and DD-PBE0, 10% in r²SCAN and 14% in HISS. ", "lab_check": "We found no measured barrier or rate that is known to be this defect's, so these values are unchecked. Models of films' anneals and transistors' drift that were built on like calculations have missed their tests against measurements.", "cell": {"atoms": "In60 Zn12 O102", "side_Å": 13.24, "film's_density_g/cm³": 6.63}, "site": "cell 6, site 133 (In3Zn), an O that was chosen at random, apart from its cell's others", "charges": [{"charge": "+2", "start": {"vacant_O_site_in_the_perfect_film,_which_isn't_the_chosen_one": {"its_metals_(and_how_many_O_each_has)": "In at 2.10 Å (7 O), In at 2.15 Å (5 O), In at 2.33 Å (6 O), In at 2.35 Å (6 O)", "Bader_charge_e": -1.28, "electron's_potential_energy_over_the_mean_at_O_eV": 0.22}}, "search": "19 relaxations at neighbouring places, 34 NEBs and 44 saddles, after pooling with another search in this cell", "hops": [{"hop": "the vacancy moves", "saddles_on_the_way": 3, "film's_change": {"furthest_move": "O by 2.39 Å", "move_over_0.5_Å": "4 O, 1 Zn and 2 In", "bonds_broken": "5 In–O and 3 Zn–O", "bonds_made": "5 In–O and 2 Zn–O"}, "saddle": {"its_unstable_mode_moves_most": "O", "moving_O's_metals": "In at 2.05 Å (5 O), In at 2.06 Å (5 O)", "atoms_within_3.5_Å_of_the_moving_O_xyz": "O 0.00 0.00 0.00; In 1.73 -0.62 0.91; In -1.41 0.63 1.36; In -1.80 -0.50 -1.93; O 0.13 -0.56 -2.76; In 0.60 1.52 -2.35; O -2.89 0.23 -0.23; O 0.14 0.97 2.79; O -1.98 -2.30 -0.83; O 2.71 -1.36 -0.83; O 1.08 -2.93 0.76; In -0.97 -2.96 0.98; O -1.66 1.61 -2.34; Zn 2.23 2.52 0.02; In 1.40 -2.18 -2.24; O 0.72 3.17 -1.11; O -1.89 2.69 1.08; O 3.02 1.12 1.32", "imaginary_wavenumber_cm⁻¹": 72}, "end": {"metals_about_the_emptied_site": "In3Zn"}, "end_over_the_start_eV": {"r²SCAN": 0.29, "HSE06": 0.39, "DD-PBE0": 0.38, "HISS": 0.47, "HSE06, relaxed": 0.37}, "barrier_eV": {"r²SCAN": 0.7, "HSE06": 0.84, "DD-PBE0": 0.83, "HISS": 0.97, "HSE06, relaxed": 0.83}, "barrier's_range_across_methods": {"eV": 0.27, "percent_of_their_mean": 33}, "zero-point_change_eV": -0.06, "other_saddles_that_slow_it": [{"over_r²SCAN's_highest_eV": {"r²SCAN": -0.09, "HSE06": -0.13, "DD-PBE0": -0.13, "HISS": -0.14}, "imaginary_wavenumber_cm⁻¹": 120, "zero-point_change_eV": -0.05, "prefactor_THz": {"100 °C": 20.0, "250 °C": 16.0, "400 °C": 15.0}}], "rates": {"100 °C": {"prefactor_THz": 230.0, "log10_of_the_rate_per_second": {"r²SCAN": 4.7, "HSE06": 3.0, "DD-PBE0": 3.1, "HISS": 1.2, "HSE06, relaxed": 3.0}, "range_in_decades": 3.5}, "250 °C": {"prefactor_THz": 190.0, "log10_of_the_rate_per_second": {"r²SCAN": 7.2, "HSE06": 6.0, "DD-PBE0": 6.1, "HISS": 4.8, "HSE06, relaxed": 6.0}, "range_in_decades": 2.4}, "400 °C": {"prefactor_THz": 180.0, "log10_of_the_rate_per_second": {"r²SCAN": 8.5, "HSE06": 7.6, "DD-PBE0": 7.7, "HISS": 6.7, "HSE06, relaxed": 7.7}, "range_in_decades": 1.8}}, "notes": ["Its rates count the other saddle given too, while the barrier and the prefactor beside them are those of r²SCAN's highest alone. A height over it is from single points at both saddles, as the search left them, with spin tested only at a narrow gap. Relaxed HSE06 takes HSE06's."]}, {"hop": "the vacancy moves", "saddles_on_the_way": 2, "film's_change": {"furthest_move": "O by 1.90 Å", "move_over_0.5_Å": "2 O and 2 In", "bonds_broken": "4 In–O", "bonds_made": "6 In–O"}, "saddle": {"its_unstable_mode_moves_most": "O", "moving_O's_metals": "Zn at 1.93 Å (4 O), In at 2.14 Å (5 O), In at 2.62 Å (6 O)", "atoms_within_3.5_Å_of_the_moving_O_xyz": "O 0.00 0.00 0.00; Zn -0.05 0.18 -1.92; In 1.72 -1.03 0.75; In -1.39 -2.21 -0.24; O -0.21 -1.85 -2.05; In -2.59 1.20 -0.21; O 2.69 0.87 0.94; O -0.88 -2.20 1.85; In 1.79 2.38 -0.44; O 2.60 -0.72 -1.34; O -2.30 0.81 1.90; Zn -0.93 2.30 1.87; O -2.93 -0.81 -0.73; O -1.85 1.17 -2.27; O 0.84 2.91 1.43", "imaginary_wavenumber_cm⁻¹": 101}, "end": {"metals_about_the_emptied_site": "In2Zn"}, "end_over_the_start_eV": {"r²SCAN": 0.46, "HSE06": 0.64, "DD-PBE0": 0.63, "HISS": 0.89, "HSE06, relaxed": 0.65}, "barrier_eV": {"r²SCAN": 0.78, "HSE06": 0.98, "DD-PBE0": 0.98, "HISS": 1.27, "HSE06, relaxed": 1.01}, "barrier's_range_across_methods": {"eV": 0.48, "percent_of_their_mean": 48}, "zero-point_change_eV": -0.06, "rates": {"100 °C": {"prefactor_THz": 12.0, "log10_of_the_rate_per_second": {"r²SCAN": 2.5, "HSE06": -0.2, "DD-PBE0": -0.1, "HISS": -4.0, "HSE06, relaxed": -0.5}, "range_in_decades": 6.5}, "250 °C": {"prefactor_THz": 9.4, "log10_of_the_rate_per_second": {"r²SCAN": 5.4, "HSE06": 3.5, "DD-PBE0": 3.6, "HISS": 0.8, "HSE06, relaxed": 3.3}, "range_in_decades": 4.7}, "400 °C": {"prefactor_THz": 8.4, "log10_of_the_rate_per_second": {"r²SCAN": 7.1, "HSE06": 5.6, "DD-PBE0": 5.6, "HISS": 3.5, "HSE06, relaxed": 5.4}, "range_in_decades": 3.6}}}, {"hop": "the vacancy moves", "saddles_on_the_way": 2, "film's_change": {"furthest_move": "O by 2.81 Å", "move_over_0.5_Å": "2 O and 2 In", "bonds_broken": "7 In–O", "bonds_made": "7 In–O"}, "saddle": {"its_unstable_mode_moves_most": "O", "moving_O's_metals": "In at 2.05 Å (5 O), In at 2.13 Å (6 O)", "atoms_within_3.5_Å_of_the_moving_O_xyz": "O 0.00 0.00 0.00; In -1.33 1.48 -0.47; In 1.82 0.65 0.91; In -0.99 -0.51 2.53; O 2.41 -1.43 0.58; O -1.21 -2.17 1.47; O -2.95 -0.09 -0.35; O 0.26 2.42 -1.74; In 1.38 -2.44 -1.03; In 1.56 0.91 -2.40; O 1.04 2.56 1.20; Zn -2.43 -1.86 0.10; O 1.16 -0.24 2.87; O 2.77 1.68 -0.87; O 1.67 -1.16 -2.69", "imaginary_wavenumber_cm⁻¹": 146}, "end": {"metals_about_the_emptied_site": "In4"}, "end_over_the_start_eV": {"r²SCAN": 0.29, "HSE06": 0.35, "DD-PBE0": 0.35, "HISS": 0.48}, "barrier_eV": {"r²SCAN": 1.01, "HSE06": 1.08, "DD-PBE0": 1.08, "HISS": 1.23, "HSE06, relaxed": 1.08}, "barrier's_range_across_methods": {"eV": 0.23, "percent_of_their_mean": 21}, "zero-point_change_eV": -0.03, "rates": {"100 °C": {"prefactor_THz": 63.0, "log10_of_the_rate_per_second": {"r²SCAN": 0.2, "HSE06": -0.7, "DD-PBE0": -0.7, "HISS": -2.9, "HSE06, relaxed": -0.8}, "range_in_decades": 3.1}, "250 °C": {"prefactor_THz": 60.0, "log10_of_the_rate_per_second": {"r²SCAN": 4.1, "HSE06": 3.4, "DD-PBE0": 3.4, "HISS": 1.9, "HSE06, relaxed": 3.4}, "range_in_decades": 2.2}, "400 °C": {"prefactor_THz": 59.0, "log10_of_the_rate_per_second": {"r²SCAN": 6.2, "HSE06": 5.7, "DD-PBE0": 5.7, "HISS": 4.5, "HSE06, relaxed": 5.7}, "range_in_decades": 1.7}}, "notes": ["At the end, relaxing in HSE06 led to another structure, with a move of 0.6 Å, so that has no value."]}, {"hop": "the vacancy moves", "saddles_on_the_way": 2, "film's_change": {"furthest_move": "O by 2.20 Å", "move_over_0.5_Å": "4 O", "bonds_broken": "3 In–O and 3 Zn–O", "bonds_made": "5 In–O"}, "saddle": {"its_unstable_mode_moves_most": "O", "moving_O's_metals": "Zn at 1.94 Å (4 O), In at 2.02 Å (6 O), In at 2.29 Å (6 O)", "atoms_within_3.5_Å_of_the_moving_O_xyz": "O 0.00 0.00 0.00; Zn -1.15 1.54 0.24; In 0.54 -1.94 0.19; In 0.51 0.60 -2.15; O 1.84 -0.99 -1.49; In -2.40 -0.98 -0.95; O -2.71 0.40 0.71; O -0.50 2.45 -1.36; O -0.18 2.18 1.84; In 2.03 1.37 1.51; O -1.73 -2.23 0.65; O 2.13 2.01 -0.45; O -1.59 0.09 -2.59; Zn -2.24 -1.08 2.12", "imaginary_wavenumber_cm⁻¹": 142}, "end": {"metals_about_the_emptied_site": "In2Zn2"}, "end_over_the_start_eV": {"r²SCAN": 0.73, "HSE06": 0.84, "DD-PBE0": 0.83, "HISS": 0.93, "HSE06, relaxed": 0.86}, "barrier_eV": {"r²SCAN": 1.01, "HSE06": 1.18, "DD-PBE0": 1.17, "HISS": 1.35, "HSE06, relaxed": 1.19}, "barrier's_range_across_methods": {"eV": 0.34, "percent_of_their_mean": 29}, "zero-point_change_eV": -0.05, "rates": {"100 °C": {"prefactor_THz": 86.0, "log10_of_the_rate_per_second": {"r²SCAN": 0.3, "HSE06": -2.1, "DD-PBE0": -1.9, "HISS": -4.3, "HSE06, relaxed": -2.2}, "range_in_decades": 4.6}, "250 °C": {"prefactor_THz": 76.0, "log10_of_the_rate_per_second": {"r²SCAN": 4.2, "HSE06": 2.5, "DD-PBE0": 2.6, "HISS": 0.9, "HSE06, relaxed": 2.4}, "range_in_decades": 3.3}, "400 °C": {"prefactor_THz": 73.0, "log10_of_the_rate_per_second": {"r²SCAN": 6.3, "HSE06": 5.0, "DD-PBE0": 5.1, "HISS": 3.8, "HSE06, relaxed": 4.9}, "range_in_decades": 2.5}}}, {"hop": "the vacancy moves", "saddles_on_the_way": 2, "film's_change": {"furthest_move": "O by 2.25 Å", "move_over_0.5_Å": "5 O and 2 In", "bonds_broken": "6 In–O and 2 Zn–O", "bonds_made": "7 In–O and 1 Zn–O"}, "saddle": {"its_unstable_mode_moves_most": "O", "moving_O's_metals": "In at 2.06 Å (6 O), In at 2.17 Å (6 O), In at 2.42 Å (6 O)", "atoms_within_3.5_Å_of_the_moving_O_xyz": "O 0.00 0.00 0.00; In -0.01 -1.05 1.77; In -0.24 1.75 -1.27; In 1.77 -0.81 -1.44; O 0.17 0.08 -2.56; In -2.66 -0.07 0.40; O -2.26 1.08 -1.39; O 0.26 0.74 2.78; Zn -1.02 2.14 1.87; O -0.33 -3.06 0.87; O 3.09 0.72 -0.48; O 2.00 -1.70 1.87; O -2.64 -1.66 -1.00; O 0.74 -2.71 -1.70; O -2.15 -1.34 2.09; O -0.89 3.24 0.20", "imaginary_wavenumber_cm⁻¹": 129}, "end": {"metals_about_the_emptied_site": "In3"}, "end_over_the_start_eV": {"r²SCAN": 0.37, "HSE06": 0.51, "DD-PBE0": 0.51, "HISS": 0.63, "HSE06, relaxed": 0.52}, "barrier_eV": {"r²SCAN": 1.16, "HSE06": 1.38, "DD-PBE0": 1.37, "HISS": 1.66, "HSE06, relaxed": 1.37}, "barrier's_range_across_methods": {"eV": 0.5, "percent_of_their_mean": 36}, "zero-point_change_eV": -0.09, "rates": {"100 °C": {"prefactor_THz": 580.0, "log10_of_the_rate_per_second": {"r²SCAN": -0.9, "HSE06": -3.8, "DD-PBE0": -3.7, "HISS": -7.7, "HSE06, relaxed": -3.7}, "range_in_decades": 6.8}, "250 °C": {"prefactor_THz": 430.0, "log10_of_the_rate_per_second": {"r²SCAN": 3.4, "HSE06": 1.4, "DD-PBE0": 1.4, "HISS": -1.4, "HSE06, relaxed": 1.5}, "range_in_decades": 4.8}, "400 °C": {"prefactor_THz": 380.0, "log10_of_the_rate_per_second": {"r²SCAN": 5.9, "HSE06": 4.3, "DD-PBE0": 4.3, "HISS": 2.1, "HSE06, relaxed": 4.3}, "range_in_decades": 3.7}}}]}, {"charge": "0", "start": {"vacant_O_site_in_the_perfect_film": {"its_metals_(and_how_many_O_each_has)": "Zn at 2.02 Å (5 O), In at 2.11 Å (5 O), In at 2.18 Å (6 O), In at 2.19 Å (6 O)", "Bader_charge_e": -1.27, "electron's_potential_energy_over_the_mean_at_O_eV": -0.12}, "trapped_electrons": {"of_the_highest_filled_level": "In with 4 O has 13% (and gains 0.49 e), In with 4 O has 12% (and gains 0.39 e)", "closest_of_those_metals": "In–In at 3.10 Å, against 3.25 in the perfect film"}}, "search": "11 relaxations at neighbouring places, 10 NEBs and 10 saddles", "ionising": "It can give electrons to the conduction band. In r²SCAN the lowest such way found has its top 0.00 eV over the start. That is only an upper bound, and has no rate, since the band lies well over its true edge at this k-point.", "hops": "None with a converged saddle and its electrons trapped all the way was found within about 3.5 eV, which doesn't show that there is none."}], "note_on_the_runs": "A run of rough relaxations has up to four, with the time of all and the steps of the longest.", "run_times": ["rough r²SCAN relaxations of a search, in our DFT code, 6 runs (173 atoms): 150 to 393 s each on 8 vCPUs (AMD EPYC, Intel Xeon).", "rough r²SCAN bands, with their saddles and descents, in our DFT code, 44 runs (173 atoms): 96 to 3,036 s each on 8 vCPUs (AMD EPYC, Intel Xeon).", "rough r²SCAN relaxations of a search, in our DFT code, 3 runs (173 atoms): 463 to 930 s each on 4 vCPUs (AMD EPYC, Intel Xeon).", "a rough r²SCAN saddle and its descents, in our DFT code, 8 runs (173 atoms): 300 to 817 s each on 4 vCPUs (AMD EPYC 9755, Intel Xeon).", "r²SCAN saddle search and single point, in our DFT code, 5 runs (173 atoms): 269 to 377 s each on 8 vCPUs (AMD EPYC, Intel Xeon).", "single points in HSE06, DD-PBE0, HISS, with the search for lower states, in our DFT code, 10 runs (173 atoms): 38 to 73 s each on one H100.", "HSE06 saddle search and single point, in our DFT code, 5 runs (173 atoms): 33 to 46 s each on one H100.", "r²SCAN relaxation and single point, in our DFT code, 6 runs (173 atoms): 203 to 290 s each on 8 vCPUs (AMD EPYC, Intel Xeon).", "HSE06 relaxation and single point, in our DFT code, 5 runs (173 atoms): 25 to 34 s each on one H100.", "the whole cell's rough r²SCAN force constants, by finite differences, in our DFT code, 7 runs (173 atoms): 195 to 275 s each on one H100.", "single points in r²SCAN, HSE06, DD-PBE0, HISS, with the search for lower states, in our DFT code, 2 runs (173 atoms): 48 to 49 s each on one H100."]}